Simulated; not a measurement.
{"series": "Thermal ALD from Ru(EtCp)2 and Al(CH3)3", "what_changes": "the film or its face", "about": "These values are gathered from the members' own records, and the series may have further members that aren't given here. A pair of members is compared in the methods that have both. The methods disagree on it if two put it in opposite orders, each by more than any stated margin, and it's otherwise too close to tell if one is within that margin. Signs are counted likewise. A percentage is null where the mean size is within the margin. Agreement between methods doesn't show that they're right.", "quantities": [{"quantity": "the width of the film's window of self-limited growth up to 400 °C, in K (25 for each temperature in it)", "methods_and_checks": ["Our own mean-field simulations of thermal ALD on one face of the film, every 25 °C from 50 to 650 °C, with rate constants from plane-wave DFT: rev-vdW-DF2's structures and vibrations, and each functional's single points. Doses are 10 Pa of the precursor for 2 s and 100 Pa of each co-reactant for 10 s. optB88-vdW is close kin to rev-vdW-DF2, and RPBE has no dispersion, which can give a molecule a false barrier to landing. The model has only the film's own surface and buries free carbon only where a quantity says so, so it can miss the decomposition that ends a real window. It assumes that by-products never return, so that an uphill cycle can run, that a dose of Si or B limits itself, and that just one layer of a compound film can react in a cycle, and mixes freely. It also assumes that H and a co-reactant's own species don't crowd the precursor's, though in DFT's layers they do. Many windows rest on that, so a note gives rev-vdW-DF2's value with shared crowding where it differs. Each cycle has its own list of steps, whose choice can change a carbon-bearing precursor's growth hundreds of times, and decide whether there is any. A full layer can jam, since a step's products need their whole size in it, which can give a false lack of growth. Growth can be very sensitive to those sizes: making one residue 7% smaller cut one cycle's a hundredfold, and giving fragments that differ only in H their own sizes, in place of one, moved some onsets by over 200 K, in several functionals alike. Growth counts as the film's where it's near its composition, the precursor doesn't go on depositing with its residues, and no one foreign solid stays favoured, with over one atom a nm² of its foreign elements on the face, through all the doses (in unlimited growth, the precursor's) of the last cycle, or of most of the last ones where they swing. One usually is after some dose, so a real film may be impure. Growth doesn't count as self-limited where a longer dose of the precursor, or of a co-reactant with Al or Zn, was found to raise the deposit steeply, to several layers. All four functionals put every checked deposition from a halide, a carbonyl or RuO4 too far uphill, by about half of its enthalpy's mean size, so a lack of growth, or etching, may be false even where they agree. This model missed our pass mark against published processes (70% of each outcome right, and temperatures within 50 K, better than guessing their median and 75% in order). So did an earlier version, whose cases guided its changes. It ran at its own doses, on flat faces, and is fitted to no case, but wasn't built blind to any. Growth counted, self-limited or not, at any temperature that the paper tried, unless one foreign solid stayed favoured. The figures are rev-vdW-DF2's. Its new cases are too few for a pass. Of 6 processes that grew the metal, it grew it in 3, but all of those are just old cases with one more dose. In 6 that grew an oxide or a nitride, it grew no metal, but nothing else either. For 7 precursors, its temperatures of decomposition were a mean 219 K from the published ones (42% of the absolute temperature; +162 K with its sign), or 120 K (23%; +40 K) if their carbon can become graphite, against 85 K for guessing their median. Many of the published ones are only upper bounds, and one is disputed. On the old cases, which are no test of the changes, it grew the metal in 19 of the 24 that did (RPBE in 4, and rev-vdW-DF2 in 2 if every adsorbate crowds every other), and wrongly in 3 of the 11 that didn't. It was off by 78 K (16%; +58 K) in 18 lowest reported temperatures of growth, against 47 K for guessing, and by 267 K (50%; +255 K) in 8 of decomposition, or 126 K (24%; +37 K) with graphite, against 86 K. Temperatures outside 50 to 650 °C count as those ends, and without graphite 9 of the 15 precursors didn't decompose below 650 °C. Most of the processes that grew the metal burn the ligands of Ru, Rh or Ir, and none confirms the model's growth from a chloride, or of a silicide or an aluminide. The model also missed our pass mark on published processes for Co, Cu, Ni, Pt, W and four nitrides, with no silicide or aluminide among them. They were listed beforehand, but the model was then changed after runs on closely related cycles, and a few weren't calculated. In rev-vdW-DF2 it grew the metal in 13 of 15 that did (7 if every adsorbate crowds every other, and 4 in RPBE), though two of those were only a Cu precursor's own decomposition. The count stayed at 13 until more of nitrogen's steps were added, which made it 14, but that came after these results had been seen, so the gain is no test. It grew the metal in just 2 of 12 more that had been set aside as poorer tests. It grew a conducting nitride in 2 of 10 that did, and only from 450 °C. Of 28 that gave an oxide, another nitride or nothing, it wrongly grew the conductor in 11 (4 with that crowding), and nothing in 14. With O₂ or O₃ as the only co-reactant, all 12 processes of Co, Cu, Ni and W really gave oxides, but it gave the metal in 7. It was off by a mean 122 K (23% of the absolute temperature; +89 K with its sign) in 11 lowest reported temperatures of growth, most of all on the nitrides, against 79 K for guessing their median. In 11 temperatures of decomposition, many only bounds and none on Cu or Ni, it was off by 264 K (51%; +264 K), or 135 K (26%; +84 K) with graphite, against 66 K. Those figures count as 650 °C the 2 that didn't grow below that, and the 7 that didn't decompose (1 with graphite)."], "members": [{"member": "RuAl(100)", "note": "Its outcome depends on steps whose tops weren't found. The precursor's carbon has no sink in the model's main runs, so any that stays shuts the face, and limits the growth by assumption. A lack of deposition by the precursor alone, or a window's upper end, is therefore no sign that it's stable. In the other limit, if its carbon can also become graphite with no barrier, which may be too easy, the precursor alone still stops up to 650 °C in rev-vdW-DF2. Other residues, or fragments that don't reach bare C, can still shut the face, so that is no sign of stability either.", "rev-vdW-DF2": 0.0, "r²SCAN+rVV10": 0.0, "optB88-vdW": 0.0, "RPBE": 0.0}, {"member": "RuAl(110)", "note": "The precursor's carbon has no sink in the model's main runs, so any that stays shuts the face, and limits the growth by assumption. A lack of deposition by the precursor alone, or a window's upper end, is therefore no sign that it's stable. In the other limit, if its carbon can also become graphite with no barrier, which may be too easy, the precursor alone first goes on depositing at 225 °C in rev-vdW-DF2. Only bare C atoms and chains become graphite, so any other fragments can jam the face, and delay that by over 100 K.", "rev-vdW-DF2": 0.0, "r²SCAN+rVV10": 0.0, "optB88-vdW": 0.0, "RPBE": 0.0}], "agreement": {"margin": 25.0, "all methods but RPBE": {"on_each_member's_sign": {"agree": 0, "disagree": 0, "too_close_to_tell": 2}, "on_each_pair's_order": {"agree": 0, "disagree": 0, "too_close_to_tell": 1}}, "all methods": {"on_each_member's_sign": {"agree": 0, "disagree": 0, "too_close_to_tell": 2}, "on_each_pair's_order": {"agree": 0, "disagree": 0, "too_close_to_tell": 1}}, "r²SCAN+rVV10 against rev-vdW-DF2": {"on_each_member's_sign": {"agree": 0, "disagree": 0, "too_close_to_tell": 2}, "on_each_pair's_order": {"agree": 0, "disagree": 0, "too_close_to_tell": 1}, "mean_difference": 0.0, "mean_absolute_difference_as_percent_of_the_mean_size": null, "mean_absolute_difference_in_changes_between_members_as_percent_of_their_mean_size": null}, "optB88-vdW against rev-vdW-DF2": {"on_each_member's_sign": {"agree": 0, "disagree": 0, "too_close_to_tell": 2}, "on_each_pair's_order": {"agree": 0, "disagree": 0, "too_close_to_tell": 1}, "mean_difference": 0.0, "mean_absolute_difference_as_percent_of_the_mean_size": null, "mean_absolute_difference_in_changes_between_members_as_percent_of_their_mean_size": null}, "RPBE against rev-vdW-DF2": {"on_each_member's_sign": {"agree": 0, "disagree": 0, "too_close_to_tell": 2}, "on_each_pair's_order": {"agree": 0, "disagree": 0, "too_close_to_tell": 1}, "mean_difference": 0.0, "mean_absolute_difference_as_percent_of_the_mean_size": null, "mean_absolute_difference_in_changes_between_members_as_percent_of_their_mean_size": null}}}]}